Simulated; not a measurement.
{"formula": "Rb3Pt2O6", "space_group": "R-3", "property": "orbital make-up of the electronic states", "method": {"name": "r²SCAN, with Löwdin's projections of the states", "program": "our DFT code", "known_error": "In our tests on 61 crystals, our DFT code and VASP agreed within 0.05 eV on a centre and 1 point on a share nine times in ten, but another choice of orbitals often changes a share by 10 to 60% of itself, and typically moves a centre by 0.1 eV, or by 0.3 for an early metal's d and 0.7 for a metal's p."}, "notes": ["Our DFT code projects the states on free atoms' orbitals, made orthogonal by Löwdin's method, and our own script averages over energy, so counts and shares are approximate.", "A shell's centre is the mean energy of the middle 80% of its filled states, over all its element's atoms, and its marks are the means around their 10% and 90% points. Its count includes its share of the bonds, so a formally empty shell has one too.", "What a shell has below the lowest energy that is counted, as in the 2s bands of N, O and F, is left out, so its count can be short.", "Energies are from the Fermi level, and states are counted down to −12 eV, or −17 for Rb 4p. A shell may have gaps between its marks, so its centre is a mean and needn't be a level. Weight in a distant band can pull a mark far out, and the centre too.", "Densities of states are of both spins, and are converged to about 5%, except beside narrow peaks and in dips. Those at the Fermi level are averaged over about 0.1 eV, so beside a steep edge they take in its tail.", "The empty d shell of Rb isn't projected on, though those of Ca, Sr and Ba are. So the other atoms' figures take in part of that weight, and can read up to about a fifth higher than they would beside one of those three.", "The rest of the states lies in shells that aren't named, such as most elements' outer s, or in no orbital, as between the atoms. Most metals' empty p shells aren't projected on, so their neighbours' counts and shares take in part of that weight.", "These states are calculated without spin–orbit coupling, which would split Pt 5d and Rb 4p.", "The remaining notes are on the crystal's structure and ground state.", "Without a U, r²SCAN can turn an insulating oxide or halide with moments into a metal.", "r²SCAN can give a metal moments that are too large, or that the real one lacks, and can choose the wrong order."], "caution": "The crystal's structure or ground state is in some doubt; see the notes after the results.", "values": {"filled_shells": {"Rb 4p": {"electrons_per_atom": 6.0, "centre_eV": -10.44, "lower_mark_eV": -10.7, "upper_mark_eV": -10.1}, "Pt 5d": {"electrons_per_atom": 7.5, "centre_eV": -4.09, "lower_mark_eV": -6.6, "upper_mark_eV": -0.8}, "O 2p": {"electrons_per_atom": 4.9, "centre_eV": -3.2, "lower_mark_eV": -6.3, "upper_mark_eV": -1.0}}, "states_at_the_fermi_level_per_eV_per_atom": 0.2, "mean_states_per_eV_per_atom_in_ranges_from_the_fermi_level": {"−1.5 to 0 eV": 0.62, "−0.3 to 0 eV": 0.4, "0 to 0.3 eV": 0.3, "0 to 1.5 eV": 0.061}, "shares_at_the_fermi_level_percent": {"O 2p": 59, "Pt 5d": 37, "the rest": 4}, "states_at_the_fermi_level_per_eV_per_atom_of_its_element": {"Pt 5d": 0.4, "O 2p": 0.21}}, "structure": {"cell": {"a": 11.145, "c": 11.144}, "sites": [["Rb", "18f", 0.0212, 0.3914, 0.3506], ["Pt", "3a", 0, 0, 0], ["Pt", "3b", 0, 0, 0.5], ["Pt", "6c", 0, 0, 0.2498], ["O", "18f", 0.0174, 0.1384, 0.3753], ["O", "18f", 0.0205, 0.14, 0.875]], "relaxed_in": "r²SCAN", "starting_structure": "a guess, made by putting other elements into another crystal's structure, and relaxing or resizing it with learned potentials"}, "ground_state": {"method": "r²SCAN", "program": "our DFT code", "energy_above_hull_meV_per_atom": 0, "magnetic_order": "ferromagnetic", "kind_of_order_is_decided_in_this_method": false}, "notes_on_the_results": {"notes": ["Within 1.5 eV of the Fermi level the density of states, per eV and atom and averaged over about 0.1 eV, is highest (0.94) at −1.10 eV. It stays above half of that from −2.43 to −0.68 eV, which reaches beyond those 1.5 eV. Within 1.5 eV of the Fermi level it is lowest (0.000) at +1.45 eV.", "The remaining notes are on the crystal's structure and ground state.", "The magnetic order is undecided, since the lowest states are too close to rank with confidence.", "The ground state's Fermi level lies about 0.3 eV below a gap of about 2.4 eV, with 2 holes between them for every 22 atoms.", "The moments vanish in a run with spin–orbit coupling, so the magnetic order that is given may exist only without it."]}, "run_times": {"this_property": ["Our DFT code, r²SCAN single point with density of states (22 atoms, 4×4×4 k-mesh, 9×9×9 k-mesh for the density of states, spin-polarised): 62 s on 16 vCPUs (AMD EPYC)."]}}